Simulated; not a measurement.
{"formula": "YAu2(SO4)4", "space_group": "C2/m", "property": "band gap", "method": {"name": "HSE06, without phonons or spin–orbit coupling, but for the values that name the coupling", "program": "dft", "known_error": "We have no test on such magnets, and in our tests on 44 magnetic insulators of 3d metals HSE06 missed the measured gap by 0.7 eV on average."}, "notes": ["The least direct gap is taken within one spin.", "That is with the moments along c, and is only an estimate, since a magnet's band edges may be other states in the two methods.", "Coordinates of k are in the reciprocal axes of the conventional cell.", "The remaining notes are on the crystal's structure and ground state.", "r²SCAN can choose the wrong magnetic order, or give one to a crystal that really has none."], "caution": "The crystal's structure or ground state is in some doubt; see the notes after the results.", "structure": {"cell": {"a": 8.845, "b": 8.86, "c": 8.578, "beta": 108.41}, "sites": [["Y", "2a", 0, 0, 0], ["Au", "2c", 0, 0, 0.5], ["Au", "2d", 0, 0.5, 0.5], ["S", "8j", 0.1724, 0.2509, 0.7435], ["O", "8j", 0.0238, 0.3496, 0.6801], ["O", "8j", 0.1409, 0.1581, 0.8699], ["O", "8j", 0.1873, 0.1582, 0.605], ["O", "8j", 0.1863, 0.1548, 0.1968]], "relaxed_in": "r²SCAN", "starting_structure": "a guess, made by putting other elements into another crystal's structure, and relaxing or resizing it with learned potentials"}, "values": {"band_gap_eV": 1.98, "gap_type": "indirect", "valence_top_at": "zone-boundary point k = (1, 0, −0.5)", "conduction_bottom_at": "zone-boundary point k = (0.5, 0.5, −0.5)", "least_direct_gap_eV": 2.08, "least_direct_gap_at": "zone-boundary point k = (0.5, 0.5, −0.5)", "band_gap_with_spin_orbit_eV": 1.94, "sizes_of_the_largest_moments_within_atomic_spheres_μB": {"Au": 0.55}}, "ground_state": {"method": "r²SCAN", "program": "dft", "energy_above_hull_meV_per_atom": 16, "band_gap_eV": 0.78, "band_gap_with_spin_orbit_eV": 0.74, "magnetic_order": "ferromagnetic", "kind_of_order_is_decided_in_this_method": false}, "notes_on_the_results": {"notes": ["Both edges belong to the majority spin.", "The gap with spin–orbit coupling is HSE06's, less the 0.04 eV that the coupling takes from the gap in r²SCAN on this structure.", "The remaining notes are on the crystal's structure and ground state.", "The magnetic order is undecided, since the lowest states are too close to rank with confidence.", "The gap depends on the order: in r²SCAN and on the same k-points, another state, with opposed spins and no net moment, has a gap that is 0.08 eV wider."]}, "run_times": {"this_property": ["HSE06 single point with band energies (23 atoms, 30 k-points, bands at 6 k-points, spin-polarised): 80 s on 16 vCPUs (AMD EPYC)."]}}